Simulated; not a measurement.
{"formula": "Y9Al3O2", "space_group": "P-3m1", "property": "orbital make-up of the electronic states", "method": {"name": "r²SCAN, with Löwdin's projections of the states", "program": "our DFT code", "known_error": "In our tests on 61 crystals, our DFT code and VASP agreed within 0.05 eV on a centre and 1 point on a share nine times in ten, but another choice of orbitals often changes a share by 10 to 60% of itself, and typically moves a centre by 0.1 eV, or by 0.3 for an early metal's d and 0.7 for a metal's p."}, "notes": ["Our DFT code projects the states on free atoms' orbitals, made orthogonal by Löwdin's method, and our own script averages over energy, so counts and shares are approximate.", "A shell's centre is the mean energy of the middle 80% of its filled states, over all its element's atoms, and its marks are the means around their 10% and 90% points. Its count includes its share of the bonds, so a formally empty shell has one too.", "What a shell has below the lowest energy that is counted, as in the 2s bands of N, O and F, is left out, so its count can be short.", "Energies are from the Fermi level, and states are counted down to −12 eV. A shell may have gaps between its marks, so its centre is a mean and needn't be a level. Weight in a distant band can pull a mark far out, and the centre too.", "Densities of states are of both spins, and are converged to about 5%, except beside narrow peaks and in dips. Those at the Fermi level are averaged over about 0.1 eV, so beside a steep edge they take in its tail.", "The rest of the states lies in shells that aren't named, such as most elements' outer s, or in no orbital, as between the atoms. Most metals' empty p shells aren't projected on, so their neighbours' counts and shares take in part of that weight.", "The d shell of Y is wide enough to take in part of the neighbours' states, so its weight in the filled states and at the Fermi level can be too high."], "caution": "The crystal's structure or ground state is in some doubt; see the notes after the results.", "structure": {"cell": {"a": 6.738, "c": 8.26}, "sites": [["Y", "3e", 0.5, 0, 0], ["Y", "6i", 0.1675, 0.8325, 0.3325], ["Al", "1a", 0, 0, 0], ["Al", "2d", "1/3", "2/3", 0.6669], ["O", "2d", "1/3", "2/3", 0.1587]], "relaxed_in": "r²SCAN", "starting_structure": "a guess, made by putting other elements into a known structure and scaling its cell"}, "values": {"filled_shells": {"Y 4d": {"electrons_per_atom": 2.0, "centre_eV": -1.72, "lower_mark_eV": -5.8, "upper_mark_eV": -0.2}, "Al 3p": {"electrons_per_atom": 2.5, "centre_eV": -1.83, "lower_mark_eV": -2.9, "upper_mark_eV": -1.1}, "O 2p": {"electrons_per_atom": 4.9, "centre_eV": -6.43, "lower_mark_eV": -6.9, "upper_mark_eV": -5.7}}, "states_at_the_fermi_level_per_eV_per_atom": 0.62, "mean_states_per_eV_per_atom_in_ranges_from_the_fermi_level": {"−1.5 to 0 eV": 0.72, "−0.3 to 0 eV": 0.63, "0 to 0.3 eV": 0.63, "0 to 1.5 eV": 0.91}, "shares_at_the_fermi_level_percent": {"Y 4d": 88, "Al 3p": 4, "O 2p": 2, "the rest": 7}, "states_at_the_fermi_level_per_eV_per_atom_of_its_element": {"Y 4d": 0.84, "Al 3p": 0.11, "O 2p": 0.067}}, "ground_state": {"method": "r²SCAN", "program": "our DFT code", "energy_above_hull_meV_per_atom": 49, "magnetic_order": "ferromagnetic"}, "notes_on_the_results": {"notes": ["Within 1.5 eV of the Fermi level the density of states, per eV and atom and averaged over about 0.1 eV, is highest (1.52) at −1.25 eV. It stays above half of that from −1.48 to −1.07 eV. Within 1.5 eV of the Fermi level it is lowest (0.30) at −0.70 eV.", "The remaining notes are on the crystal's structure and ground state.", "DFT often gives a metal weak moments that the real one lacks, so this one's may not be real."]}, "run_times": {"this_property": ["Our DFT code, r²SCAN single point with density of states (14 atoms, 180 k-points, 968-point k-mesh for the density of states, spin-polarised): 42 s on 16 vCPUs (AMD EPYC)."]}}